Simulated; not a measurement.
{"material": "R-3m BaTiF₆(11-20) on R-3c Ga₂O₃(0001)", "family": "junctions of semiconductors and insulators", "design": {"substrate": "Ga2O3 R-3c", "film": "BaTiF6", "fit": 1}, "method": "One abrupt interface between two stoichiometric slabs in vacuum, at 0 K, with the film strained to the substrate. Indices are on the axes of each space group's standard setting. Each crystal was relaxed beforehand in r²SCAN+rVV10 in VASP. The learned potential PET-MAD ranked its faces and endings, and with D3 chose the arrangement, and but for magnetic metals and some other magnets set the film's thinning and inner displacements and each slab's far face, which DFT holds as they are. r²SCAN+rVV10 in our DFT code (PAW, 480 eV, dipole correction) relaxed up to 6 Å on each side of the interface, and the same atoms of each slab alone, for up to three pairs of endings. The values are those of the pair with the highest work of separation less the cost of its two cuts, which is the potential's less what the bare slabs gain in DFT. Band edges are those of the unstrained bulk crystals in HSE06, plus any spin–orbit shift from r²SCAN in VASP, lined up by the atoms' potentials in each slab's middle, and followed to the interface along any field there.", "check_against_measurements": {"summary": "The valence offsets were compared with published measurements on 103 pairs, whatever face was measured, and the conduction offsets on 40, many of them derived from measured gaps. They were 0.91 and 0.93 eV off (root mean square). Half of the valence offsets were within 0.38 eV, but 19 missed by over 1 eV, and the worst by 3.9 eV. Sorted afterwards, those with a face that is said to be made neutral by a partly filled plane, or with a warning of a field, did no better than predicting no change, and those with a gap of over 6 eV were about 1.2 eV off. The work and the dipole are unchecked. About a fifth of the library was added after this comparison: most of its magnets, ordered alloys and semimetals, every crystal of over 24 atoms, and those with Pr, Nd or a noble gas.", "properties": {"valence offset": {"bar": "missed, with a mean error in a change of 0.92 eV, against a bar of 0.35 and 1.76 for predicting no change", "least_change_taken_as_resolved": "0.95 eV"}, "conduction offset": {"bar": "missed, with a mean error in a change of 0.70 eV, against a bar of 0.35 and 1.42 for predicting no change", "least_change_taken_as_resolved": "0.95 eV"}}}, "known_limit": "Our DFT code often warns that a k-mesh, which is shifted off Γ, lacks the crystal's symmetry. For 107 bulk crystals with that warning, the HSE06 gaps were within 0.1 eV of VASP's. Its effect on the slabs is untested.", "warnings": ["Nothing tests how far the two crystals would react in time, or whether this interface could be grown. Other faces, endings or oxygen contents can give very different values."], "substrate": {"formula": "Ga2O3", "space_group": "R-3c", "lattice_lengths_A": [4.985, 4.985, 13.421], "face": "(0001)", "cells_in_the_ending": 1, "outer_planes_before_relaxing": "Ga, O₃ at 0.8 Å, Ga at 1.6 Å, Ga at 2.2 Å", "on_the_relaxed_bare_face": "each element's outermost atom lies at a depth of 0.0 Å for Ga and 0.1 Å for O", "hse06_gap_eV": 4.63, "r2scan_rvv10_gap_without_spin_orbit_coupling_eV": 3.53, "spin_orbit_coupling_included": true, "bare_ionisation_energy_eV": 7.95, "bare_electron_affinity_eV": 3.31}, "film": {"formula": "BaTiF6", "space_group": "R-3m", "lattice_lengths_A": [7.346, 7.346, 7.177], "face": "(11-20)", "cells_in_the_ending": 1, "outer_planes_before_relaxing": "F₂, BaTiF₂ at 1.3 Å, F₂ at 2.6 Å", "on_the_relaxed_bare_face": "each element's outermost atom lies at a depth of 0.0 Å for F, 1.2 Å for Ti and 1.4 Å for Ba", "note": "The lattice lengths are the unstrained crystal's, and the bare levels the strained film's.", "hse06_gap_eV": 6.64, "r2scan_rvv10_gap_without_spin_orbit_coupling_eV": 4.98, "spin_orbit_coupling_included": true, "bare_ionisation_energy_eV": 10.64, "bare_electron_affinity_eV": 4.0}, "fit": "2 cells of BaTiF₆(11-20) on 3 of Ga₂O₃(0001), with [1-10-1] along [1-210], in 64.6 Å² and 200 atoms; the film is strained by +4.2% and +1.8% in the plane and −1.5% along its normal", "values": {"valence_offset_eV": -3.45, "conduction_offset_eV": -1.44, "work_of_separation_J_per_m2": 0.49, "shortest_distance_across_A": 1.99, "interface_dipole_eV": -0.76, "alignment": "staggered (type II), with the lower conduction edge in BaTiF₆ and the higher valence edge in Ga₂O₃"}, "standard_errors": {}, "definitions": {"valence_offset_eV": "The film's valence edge less the substrate's.", "conduction_offset_eV": "The film's conduction edge less the substrate's.", "work_of_separation_J_per_m2": "The energy to part the interface into two relaxed slabs, with the film still strained.", "shortest_distance_across_A": "The shortest distance between an atom of the substrate and one of the film.", "interface_dipole_eV": "How far joining raises the film's levels against the substrate's, from where a common vacuum level puts them."}, "search": ["the learned potential PET-MAD, with D3's dispersion, relaxed 32 placings, and has a work of separation of 0.54 J/m² for this one", "Ga₂O₃ ends, before relaxing and in one cell of its face, in Ga, O₃ at 0.8 Å, Ga at 1.6 Å, Ga at 2.2 Å", "BaTiF₆ ends, before relaxing and in one cell of its face, in F₂, BaTiF₂ at 1.3 Å, F₂ at 2.6 Å"], "other_endings": [], "bonding": "shortest distance across 1.99 Å (F–Ga, the film's atom first); contacts within 1.17 times their covalent radii and 0.7 Å of both atoms' shortest: F–Ga 3.1 per nm² at 1.99–2.00 Å, Ba–Ga 1.5 per nm² at 3.88 Å", "structure": {"cell_A": [[4.985, 0.0, 0.0], [-2.493, 12.953, 0.0], [0.0, 0.0, 50.4]], "symbols": "Ga O O O Ga Ga O O O Ga Ga O O O Ga Ga O O O Ga Ga O O O Ga Ga O O O Ga Ga O O O Ga Ga O O O Ga Ga O O O Ga Ga O O O Ga Ga O O O Ga Ga O O O Ga Ga O O O Ga Ga O O O Ga Ga O O O Ga Ga O O O Ga Ga O O O Ga Ga O O O Ga Ga O O O Ga Ga O O O Ga Ga O O O Ga Ga O O O Ga Ga O O O Ga Ga O O O Ga F F Ba Ti F F F F F F Ba Ti F F F F F F Ba Ti F F F F F F Ba Ti F F F F F F Ba Ti F F F F F F Ba Ti F F F F F F Ba Ti F F F F F F Ba Ti F F F F F F Ba Ti F F F F F F Ba Ti F F F F", "substrate_atoms": 120, "positions_from_the_learned_potential_A": [[-0.0, 2.88, 7.54], [1.77, 2.94, 7.68], [4.05, 4.38, 7.68], [4.15, 1.32, 7.68], [2.49, 1.44, 8.57], [2.49, 4.32, 8.92], [3.26, 2.78, 9.92], [0.95, 1.43, 9.92], [3.27, 0.11, 9.92], [-0.0, 2.88, 10.77], [2.49, 1.44, 11.34], [4.23, 1.57, 12.17], [1.51, 2.88, 12.17], [-0.76, 4.19, 12.17], [2.49, 4.32, 12.99], [-0.0, 2.88, 13.58], [0.76, 1.31, 14.41], [0.98, 4.32, 14.41], [3.25, 3.01, 14.41], [2.49, 1.44, 15.23], [2.49, 4.32, 15.82], [1.74, 0.13, 16.64], [4.01, 1.44, 16.64], [1.74, 2.75, 16.64], [-0.0, 2.88, 17.47], [2.49, 1.44, 18.05], [0.76, 4.19, 18.86], [3.48, 2.89, 18.87], [0.76, 1.56, 18.87], [2.49, 4.32, 19.72], [0.0, 2.89, 20.29], [1.74, 2.99, 21.12], [4.04, 4.34, 21.13], [4.21, 1.32, 21.09], [2.5, 1.47, 22.13], [2.5, 4.33, 22.5], [3.25, 2.83, 23.36], [0.95, 1.39, 23.31], [3.32, 0.11, 23.35], [0.03, 2.87, 23.71], [2.49, 7.2, 7.54], [-0.73, 7.26, 7.68], [1.55, 8.69, 7.68], [1.66, 5.63, 7.68], [-0.0, 5.76, 8.57], [-0.0, 8.64, 8.92], [0.77, 7.09, 9.92], [3.44, 5.75, 9.92], [0.78, 4.42, 9.92], [2.49, 7.2, 10.77], [-0.0, 5.76, 11.34], [1.74, 5.89, 12.17], [-0.98, 7.2, 12.17], [1.74, 8.51, 12.17], [-0.0, 8.64, 12.99], [2.49, 7.2, 13.58], [3.25, 5.63, 14.41], [-1.51, 8.64, 14.41], [0.76, 7.33, 14.41], [-0.0, 5.76, 15.23], [-0.0, 8.64, 15.82], [-0.76, 4.45, 16.64], [1.51, 5.76, 16.64], [-0.76, 7.07, 16.64], [2.49, 7.2, 17.47], [-0.0, 5.76, 18.05], [3.26, 8.51, 18.87], [0.99, 7.2, 18.85], [3.24, 5.88, 18.86], [0.01, 8.62, 19.71], [2.49, 7.18, 20.29], [-0.76, 7.29, 21.1], [1.52, 8.64, 21.09], [1.72, 5.64, 21.13], [-0.0, 5.75, 22.16], [-0.0, 8.6, 22.47], [0.72, 7.12, 23.35], [3.41, 5.71, 23.41], [0.85, 4.45, 23.42], [2.47, 7.22, 23.7], [-0.0, 11.51, 7.54], [1.77, 11.58, 7.68], [1.55, 0.06, 7.68], [-0.83, 9.95, 7.68], [2.49, 10.07, 8.57], [4.98, 0.0, 8.92], [-1.73, 11.41, 9.92], [0.95, 10.07, 9.92], [3.27, 8.74, 9.92], [-0.0, 11.51, 10.77], [2.49, 10.07, 11.34], [-0.76, 10.2, 12.17], [1.51, 11.51, 12.17], [-0.76, 12.82, 12.17], [2.49, 12.95, 12.99], [-0.0, 11.51, 13.58], [0.76, 9.95, 14.41], [0.98, 12.95, 14.41], [-1.74, 11.64, 14.41], [2.49, 10.07, 15.23], [2.49, 12.95, 15.82], [1.74, 8.76, 16.64], [-0.98, 10.07, 16.64], [1.74, 11.38, 16.64], [-0.0, 11.51, 17.47], [2.49, 10.07, 18.05], [0.77, 12.82, 18.85], [-1.52, 11.53, 18.86], [0.74, 10.19, 18.85], [-0.0, 0.02, 19.71], [-0.0, 11.51, 20.22], [1.71, 11.61, 21.13], [-0.93, 12.94, 21.13], [-0.77, 10.0, 21.14], [2.48, 10.05, 22.11], [0.0, 0.02, 22.47], [-1.78, 11.46, 23.37], [0.94, 10.0, 23.35], [-1.68, 8.75, 23.29], [-0.01, 11.5, 23.2], [0.47, 2.83, 42.86], [3.2, 1.16, 42.85], [1.22, 5.24, 41.48], [4.33, 2.0, 41.67], [0.27, 0.33, 41.66], [3.41, 3.66, 41.66], [3.18, 1.34, 40.3], [0.51, 2.66, 40.31], [-1.3, 12.31, 39.22], [2.49, 4.63, 39.22], [1.84, 1.99, 37.94], [3.71, 5.23, 37.94], [-0.55, 3.5, 37.94], [4.23, 0.49, 37.94], [2.48, 4.62, 36.65], [-1.29, 12.32, 36.65], [0.58, 2.61, 35.6], [3.11, 1.38, 35.6], [1.22, 5.23, 34.32], [4.33, 1.99, 34.32], [0.07, 0.26, 34.32], [3.61, 3.73, 34.32], [3.11, 1.38, 33.03], [0.58, 2.61, 33.03], [-1.29, 12.32, 31.98], [2.48, 4.62, 31.98], [1.79, 2.01, 30.75], [3.71, 5.23, 30.72], [-0.56, 3.51, 30.68], [4.25, 0.48, 30.73], [2.47, 4.65, 29.42], [-1.31, 12.31, 29.4], [0.57, 2.67, 28.21], [3.19, 1.4, 28.51], [-0.03, 11.72, 27.15], [4.2, 1.98, 27.09], [0.12, 0.33, 26.98], [3.43, 3.69, 27.04], [2.95, 1.23, 26.01], [0.28, 2.78, 25.65], [-0.77, 9.31, 42.86], [1.95, 7.63, 42.85], [-0.03, 11.71, 41.48], [3.09, 8.47, 41.67], [-0.98, 6.81, 41.66], [2.16, 10.13, 41.66], [1.93, 7.81, 40.3], [-0.74, 9.14, 40.31], [-0.06, 5.83, 39.22], [1.24, 11.11, 39.22], [0.59, 8.47, 37.94], [2.46, 11.71, 37.94], [-1.8, 9.97, 37.94], [2.99, 6.96, 37.94], [1.24, 11.09, 36.65], [-0.05, 5.85, 36.65], [-0.67, 9.08, 35.6], [1.86, 7.86, 35.6], [-0.03, 11.71, 34.32], [3.09, 8.47, 34.32], [-1.18, 6.74, 34.32], [2.36, 10.2, 34.32], [1.86, 7.86, 33.03], [-0.67, 9.08, 33.03], [-0.05, 5.85, 31.98], [1.24, 11.09, 31.98], [0.63, 8.45, 30.72], [2.46, 11.71, 30.73], [-1.81, 9.98, 30.72], [3.0, 6.97, 30.68], [1.25, 11.11, 29.4], [-0.06, 5.82, 29.4], [-0.75, 9.13, 28.43], [1.95, 7.71, 28.19], [1.21, 5.19, 27.1], [3.22, 8.49, 27.02], [-0.8, 6.89, 26.99], [2.17, 10.04, 26.96], [2.22, 7.5, 25.63], [-0.62, 9.38, 25.91]], "relaxed_positions_A": [[-0.0, 2.88, 7.54], [1.77, 2.94, 7.68], [4.05, 4.38, 7.68], [4.15, 1.32, 7.68], [2.49, 1.44, 8.57], [2.49, 4.32, 8.92], [3.26, 2.78, 9.92], [0.95, 1.43, 9.92], [3.27, 0.11, 9.92], [-0.0, 2.88, 10.77], [2.49, 1.44, 11.34], [4.23, 1.57, 12.17], [1.51, 2.88, 12.17], [-0.76, 4.19, 12.17], [2.49, 4.32, 12.99], [0.0, 2.88, 13.58], [0.76, 1.31, 14.41], [0.98, 4.32, 14.41], [3.25, 3.01, 14.41], [2.49, 1.44, 15.23], [2.49, 4.32, 15.82], [1.74, 0.13, 16.64], [4.01, 1.44, 16.64], [1.74, 2.75, 16.64], [0.0, 2.88, 17.47], [2.49, 1.44, 18.05], [0.77, 4.19, 18.88], [3.47, 2.89, 18.88], [0.76, 1.56, 18.88], [2.5, 4.32, 19.72], [0.01, 2.89, 20.29], [1.74, 3.0, 21.13], [4.05, 4.33, 21.15], [4.22, 1.32, 21.11], [2.51, 1.47, 22.15], [2.51, 4.33, 22.49], [3.25, 2.83, 23.37], [0.95, 1.39, 23.33], [3.32, 0.1, 23.36], [0.03, 2.88, 23.65], [2.49, 7.2, 7.54], [-0.73, 7.26, 7.68], [1.55, 8.69, 7.68], [1.66, 5.63, 7.68], [-0.0, 5.76, 8.57], [-0.0, 8.64, 8.92], [0.77, 7.09, 9.92], [3.44, 5.75, 9.92], [0.78, 4.42, 9.92], [2.49, 7.2, 10.77], [-0.0, 5.76, 11.34], [1.74, 5.89, 12.17], [-0.98, 7.2, 12.17], [1.74, 8.51, 12.17], [0.0, 8.64, 12.99], [2.49, 7.2, 13.58], [3.25, 5.63, 14.41], [-1.51, 8.64, 14.41], [0.76, 7.33, 14.41], [0.0, 5.76, 15.23], [0.0, 8.64, 15.82], [-0.76, 4.45, 16.64], [1.51, 5.76, 16.64], [-0.76, 7.07, 16.64], [2.49, 7.2, 17.47], [0.0, 5.76, 18.05], [3.26, 8.52, 18.88], [0.99, 7.19, 18.86], [3.25, 5.88, 18.88], [0.01, 8.61, 19.71], [2.5, 7.19, 20.28], [-0.76, 7.3, 21.11], [1.53, 8.64, 21.1], [1.72, 5.64, 21.14], [0.0, 5.75, 22.15], [-0.0, 8.61, 22.48], [0.71, 7.11, 23.35], [3.42, 5.7, 23.42], [0.86, 4.46, 23.44], [2.47, 7.21, 23.64], [-0.0, 11.51, 7.54], [1.77, 11.58, 7.68], [1.55, 0.06, 7.68], [-0.83, 9.95, 7.68], [2.49, 10.07, 8.57], [4.98, 0.0, 8.92], [-1.73, 11.41, 9.92], [0.95, 10.07, 9.92], [3.27, 8.74, 9.92], [-0.0, 11.51, 10.77], [2.49, 10.07, 11.34], [-0.76, 10.2, 12.17], [1.51, 11.51, 12.17], [-0.76, 12.82, 12.17], [2.49, 12.95, 12.99], [0.0, 11.51, 13.58], [0.76, 9.95, 14.41], [0.98, 12.95, 14.41], [-1.74, 11.64, 14.41], [2.49, 10.07, 15.23], [2.49, 12.95, 15.82], [1.74, 8.76, 16.64], [-0.98, 10.07, 16.64], [1.74, 11.38, 16.64], [0.0, 11.51, 17.47], [2.49, 10.07, 18.05], [0.77, 12.82, 18.86], [-1.53, 11.53, 18.87], [0.74, 10.19, 18.86], [-0.01, 0.02, 19.73], [-0.01, 11.51, 20.2], [1.68, 11.61, 21.15], [-0.92, 12.93, 21.15], [-0.77, 10.02, 21.16], [2.48, 10.06, 22.13], [0.0, 0.02, 22.5], [-1.77, 11.46, 23.38], [0.93, 10.01, 23.35], [-1.68, 8.75, 23.3], [-0.01, 11.5, 23.06], [0.45, 2.82, 42.73], [3.17, 1.15, 42.72], [1.19, 5.23, 41.35], [4.31, 1.99, 41.54], [0.24, 0.33, 41.53], [3.38, 3.65, 41.53], [3.15, 1.33, 40.17], [0.48, 2.65, 40.18], [-1.33, 12.3, 39.09], [2.46, 4.62, 39.09], [1.81, 1.99, 37.81], [3.68, 5.23, 37.81], [-0.58, 3.49, 37.81], [4.21, 0.48, 37.81], [2.46, 4.61, 36.52], [-1.32, 12.32, 36.52], [0.55, 2.6, 35.47], [3.08, 1.37, 35.47], [1.19, 5.23, 34.19], [4.31, 1.99, 34.19], [0.04, 0.25, 34.19], [3.58, 3.72, 34.19], [3.08, 1.37, 32.9], [0.55, 2.6, 32.9], [-1.32, 12.32, 31.86], [2.46, 4.61, 31.86], [1.76, 2.01, 30.59], [3.68, 5.23, 30.57], [-0.61, 3.49, 30.56], [4.22, 0.48, 30.62], [2.44, 4.66, 29.29], [-1.34, 12.3, 29.26], [0.56, 2.65, 28.15], [3.17, 1.41, 28.43], [-0.06, 11.72, 26.93], [4.19, 1.99, 27.0], [0.06, 0.32, 26.88], [3.43, 3.72, 26.98], [2.89, 1.29, 25.94], [0.29, 2.78, 25.61], [-0.8, 9.3, 42.73], [1.93, 7.63, 42.72], [-0.05, 11.71, 41.35], [3.06, 8.47, 41.54], [-1.0, 6.8, 41.53], [2.13, 10.13, 41.53], [1.9, 7.81, 40.17], [-0.76, 9.13, 40.18], [-0.08, 5.83, 39.09], [1.22, 11.1, 39.09], [0.57, 8.46, 37.81], [2.44, 11.7, 37.81], [-1.83, 9.97, 37.81], [2.96, 6.96, 37.81], [1.21, 11.09, 36.52], [-0.07, 5.84, 36.52], [-0.7, 9.08, 35.47], [1.83, 7.85, 35.47], [-0.06, 11.7, 34.19], [3.06, 8.46, 34.19], [-1.2, 6.73, 34.19], [2.34, 10.2, 34.19], [1.83, 7.85, 32.9], [-0.7, 9.08, 32.9], [-0.07, 5.84, 31.86], [1.21, 11.09, 31.86], [0.61, 8.44, 30.55], [2.44, 11.7, 30.58], [-1.84, 9.97, 30.61], [2.99, 6.97, 30.57], [1.22, 11.13, 29.26], [-0.07, 5.79, 29.28], [-0.79, 9.13, 28.36], [1.89, 7.75, 28.13], [1.16, 5.19, 26.88], [3.18, 8.48, 26.94], [-0.87, 6.85, 26.96], [2.19, 10.07, 26.85], [2.17, 7.51, 25.6], [-0.6, 9.29, 25.85]], "largest_force_eV_per_A": 0.079}, "notes_on_the_results": {"warnings": ["Alone, the slab of BaTiF₆ carries a field, by which its bare levels were moved 0.17 eV.", "In the slab of BaTiF₆, the elements' potentials have shifted from the bulk's by amounts that differ by 0.31 eV, and their mean places its edges."]}, "run_times": ["structure search with the learned potential PET-MAD and D3 (200 atoms): 442 s on 16 vCPUs (Intel Xeon).", "r²SCAN+rVV10 potentials and edges of a bulk crystal in our DFT code, 2 runs (8 to 10 atoms): 5 s each on 16 vCPUs (AMD EPYC).", "HSE06 band edges of a bulk crystal in our DFT code, 2 runs (8 to 10 atoms): 7 s each on 16 vCPUs (AMD EPYC).", "r²SCAN+rVV10 relaxation of a slab in our DFT code, 3 runs (80 to 200 atoms): 79 to 859 s each on 16 vCPUs (AMD EPYC, Intel Xeon).", "r²SCAN+rVV10 single point of a slab in our DFT code, 3 runs (80 to 200 atoms): 38 to 181 s each on 16 vCPUs (AMD EPYC, Intel Xeon)."]}